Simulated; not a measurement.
{"material": "Pnma TiB(101) on Cmc2₁ Rb₂S₃(110)", "family": "metals on semiconductors and insulators", "design": {"substrate": "Rb2S3", "film": "TiB", "fit": 1}, "method": "One abrupt interface between two stoichiometric slabs in vacuum, at 0 K, with the film strained to the substrate. Each crystal was relaxed beforehand in r²SCAN+rVV10 in VASP. The learned potential PET-MAD ranked its faces and endings, and with D3 chose the arrangement, and but for a ferromagnet set the film's thinning and inner displacements and each slab's far face, which DFT holds as they are. r²SCAN+rVV10 in our DFT code (PAW, 480 eV, dipole correction) relaxed up to 6 Å on each side of the interface, and the same atoms of each slab alone, for up to three pairs of endings. The values are those of the pair with the highest work of separation less what its two cuts cost in the potential. Band edges are those of the unstrained bulk crystals in HSE06, plus any spin–orbit shift from r²SCAN in VASP, lined up by the atoms' potentials in each slab's middle, and followed to the interface along any field there.", "check_against_measurements": {"summary": "The barriers were compared with published measurements on 249 pairs, whatever face was measured and with a pair's two barriers related by its measured gap, and were 0.45 eV off for electrons and 0.53 for holes (root mean square), with the largest misses on wide gaps. Their differences between two substrates under one metal beat predicting none, though for electrons only narrowly without the gaps of over 5 eV, but those between two metals on one substrate didn't: they were 0.44 eV off against 0.38, though 70% of those measured at 0.2 eV or more had the right sign. The works were compared with those of 62 pairs, mostly from liquid drops on ceramics or glass and then raised by 28% (the median by which the solid metals' calculated surface energies exceed their liquids' measured surface tensions), and were 0.76 J/m² too high on average, most of all on nitrides, SiC and diamond, and their differences were worse than predicting none (1.04 against 0.54 J/m²). The dipole is unchecked. Where two metals' barriers were calculated to differ by 0.65 eV or more, the measured difference was typically a third of that, so a ranking of metals is the calculation's, and may not hold in real contacts. The 25 electron barriers that were calculated at 0.6 eV or less, with 1.5 eV or more for holes, were 0.5 eV too low on average. About a fifth of the library was added after this comparison: most of its magnets, ordered alloys and semimetals, every crystal of over 24 atoms, and those with Pr, Nd or a noble gas. Eleven electron barriers with those metals, seven of them Cr's, were then 0.77 eV off, or 0.43 without Cr on BN, which was 2.2 eV too low. Three more were stopped unfinished.", "properties": {"electron barrier": {"bar": "missed, with an error in a change of substrate of 0.63 eV, against a bar of 0.40 and 1.31 for predicting no change", "least_change_taken_as_resolved": "0.65 eV"}, "hole barrier": {"bar": "missed, with an error in a change of substrate of 0.80 eV, against a bar of 0.40 and 1.71 for predicting no change", "least_change_taken_as_resolved": "0.8 eV"}}, "failed": {"a barrier's change between two metals on one substrate": "an error of 0.44 eV, against a bar of 0.40 and 0.38 for predicting no change", "work of separation": "an error in a change of 1.04 J/m², against a bar of 0.45 and 0.54 for predicting no change"}}, "warnings": ["Nothing tests whether the two crystals would react, or whether this interface could be grown. Other faces, endings or oxygen contents can give very different values."], "caution": "Some of these results are doubtful; see the notes after them.", "substrate": {"formula": "Rb2S3", "space_group": "Cmc2_1", "lattice_lengths_A": [7.463, 10.368, 7.638], "face": "(110)", "cells_in_the_ending": 1, "outer_planes_before_relaxing": "RbS, S at 1.3 Å, RbS at 2.1 Å, RbS at 3.1 Å", "hse06_gap_eV": 2.4, "spin_orbit_coupling_included": true, "bare_ionisation_energy_eV": 4.1, "bare_electron_affinity_eV": 1.7}, "film": {"formula": "TiB", "space_group": "Pnma", "lattice_lengths_A": [6.101, 3.047, 4.554], "face": "(101)", "cells_in_the_ending": 1, "outer_planes_before_relaxing": "Ti, Ti at 0.4 Å, TiB at 1.4 Å, B at 1.8 Å", "bare_work_function_eV": 3.85}, "fit": "2 cells of TiB(101) on 1 of Rb₂S₃(110), with [010] along [1-10], in 48.8 Å² and 94 atoms; the film is strained by +4.8% and +0.3% in the plane and −0.6% along its normal", "values": {"electron_barrier_eV": 2.0, "hole_barrier_eV": 0.4, "work_of_separation_J_per_m2": 3.48, "shortest_distance_across_A": 2.01, "interface_dipole_eV": 0.15}, "standard_errors": {"electron_barrier_eV": 0.2, "hole_barrier_eV": 0.2}, "definitions": {"electron_barrier_eV": "The substrate's conduction edge less the Fermi level.", "hole_barrier_eV": "The Fermi level less the substrate's valence edge.", "work_of_separation_J_per_m2": "The energy to part the interface into two relaxed slabs, with the film still strained.", "shortest_distance_across_A": "The shortest distance between an atom of the substrate and one of the film.", "interface_dipole_eV": "How far joining raises the film's levels against the substrate's, from where a common vacuum level puts them.", "standard_errors": "Rough allowances for tied endings, a field in a slab or charge in r²SCAN's bands. They aren't statistical, and leave out the method's own error."}, "search": ["the learned potential PET-MAD, with D3's dispersion, relaxed 48 placings of 3 pairs of endings, and has a work of separation of 3.71 J/m² for this one", "Rb₂S₃ ends, before relaxing and in one cell of its face, in RbS, S at 1.3 Å, RbS at 2.1 Å, RbS at 3.1 Å", "TiB ends, before relaxing and in one cell of its face, in Ti, Ti at 0.4 Å, TiB at 1.4 Å, B at 1.8 Å"], "other_endings": ["in the same DFT with TiB ending in Ti, TiB at 1.0 Å, B at 1.4 Å, B₂ at 2.0 Å, which ranks 0.63 J/m² behind: electron barrier 0.85 eV, hole barrier 1.55 eV, dipole +0.51 eV and work of separation 2.97 J/m²"], "bonding": "shortest distance across 2.01 Å (B–S, the film's atom first); contacts within 1.17 times their covalent radii and 0.7 Å of both atoms' shortest: B–S 2.0 per nm² at 2.01 Å, Ti–S 20.5 per nm² at 2.38–2.56 Å", "structure": {"cell_A": [[6.388, 0.0, 0.0], [0.0, 7.638, 0.0], [0.0, 0.0, 46.08]], "symbols": "Rb S S Rb S S Rb S S Rb Rb S S Rb S S Rb S S Rb Rb S S Rb S S Rb S S Rb Ti B B B B Ti Ti Ti Ti B B B B Ti Ti Ti Ti B B B B Ti Ti Ti Ti B B B B Ti Ti Ti Ti B B B B Ti Ti Ti Ti B B B B Ti Ti Ti Ti B B B B Ti Ti Ti Ti B B B B Ti Ti Ti", "substrate_atoms": 30, "positions_from_the_learned_potential_A": [[0.75, 0.17, 7.02], [3.95, 0.98, 6.98], [2.84, 2.27, 8.18], [3.65, 5.79, 8.81], [0.47, 5.08, 9.04], [2.24, 1.22, 9.88], [5.45, 2.1, 10.02], [6.28, 6.23, 10.69], [4.93, 5.06, 11.78], [1.73, 3.84, 12.05], [2.93, 0.02, 12.92], [6.15, 1.25, 13.17], [4.81, 2.42, 14.26], [5.66, 5.95, 14.88], [2.49, 5.07, 15.14], [4.2, 1.25, 15.88], [1.03, 2.13, 16.14], [1.88, 6.24, 16.76], [0.54, 5.07, 17.85], [3.76, 3.84, 18.11], [4.77, 7.47, 18.91], [1.6, 1.19, 19.16], [0.23, 2.28, 20.3], [1.11, 6.17, 20.94], [4.18, 5.12, 21.23], [1.58, 0.09, 24.13], [3.32, 2.0, 21.72], [4.8, 0.11, 24.16], [3.19, 4.36, 25.4], [6.25, 3.9, 23.19], [6.38, 7.59, 39.1], [4.79, 5.99, 38.8], [6.38, 2.24, 38.58], [4.79, 1.56, 38.37], [6.38, 5.58, 38.1], [4.79, 3.82, 37.9], [4.78, 6.99, 36.8], [6.38, 1.69, 36.45], [6.38, 4.83, 35.61], [4.78, 3.07, 35.36], [6.38, 7.15, 35.1], [4.78, 6.3, 34.59], [6.38, 2.81, 34.41], [4.79, 1.02, 34.16], [4.78, 4.15, 33.26], [6.38, 6.58, 32.86], [6.38, 2.08, 31.97], [4.79, 0.31, 31.73], [6.38, 4.42, 31.51], [4.79, 3.58, 31.01], [6.38, 0.05, 30.78], [4.78, 5.91, 30.54], [4.79, 1.41, 29.65], [6.38, 3.79, 29.26], [6.38, 6.98, 28.35], [4.8, 5.2, 28.14], [6.38, 1.67, 27.91], [4.79, 0.84, 27.4], [6.38, 4.95, 27.22], [4.81, 3.17, 26.96], [4.78, 6.25, 26.09], [6.38, 0.93, 25.7], [3.19, 7.59, 39.1], [1.59, 5.99, 38.8], [3.19, 2.24, 38.58], [1.59, 1.56, 38.37], [3.19, 5.58, 38.1], [1.59, 3.82, 37.9], [1.59, 6.99, 36.8], [3.19, 1.69, 36.45], [3.19, 4.83, 35.61], [1.59, 3.07, 35.36], [3.19, 7.15, 35.1], [1.59, 6.3, 34.59], [3.19, 2.81, 34.41], [1.59, 1.02, 34.16], [1.59, 4.15, 33.26], [3.19, 6.58, 32.86], [3.19, 2.08, 31.97], [1.59, 0.31, 31.73], [3.19, 4.42, 31.51], [1.59, 3.57, 31.01], [3.19, 0.05, 30.78], [1.6, 5.91, 30.54], [1.59, 1.41, 29.65], [3.19, 3.78, 29.27], [3.19, 7.0, 28.34], [1.58, 5.2, 28.14], [3.19, 1.68, 27.9], [1.59, 0.84, 27.39], [3.19, 4.95, 27.33], [1.56, 3.17, 26.96], [1.6, 6.25, 26.09], [3.19, 0.94, 25.7]], "relaxed_positions_A": [[0.75, 0.17, 7.02], [3.95, 0.98, 6.98], [2.84, 2.27, 8.18], [3.65, 5.79, 8.81], [0.47, 5.08, 9.04], [2.24, 1.22, 9.88], [5.45, 2.1, 10.02], [6.28, 6.23, 10.69], [4.93, 5.06, 11.78], [1.73, 3.84, 12.05], [2.93, 0.02, 12.92], [6.15, 1.25, 13.17], [4.81, 2.42, 14.26], [5.66, 5.95, 14.88], [2.49, 5.07, 15.14], [4.2, 1.25, 15.88], [1.03, 2.13, 16.14], [1.88, 6.24, 16.76], [0.54, 5.07, 17.85], [3.76, 3.84, 18.11], [4.79, 7.49, 18.84], [1.57, 1.19, 19.2], [0.22, 2.24, 20.38], [1.12, 6.11, 20.91], [4.22, 5.11, 21.16], [1.6, 0.05, 24.13], [3.33, 1.97, 21.73], [4.8, 0.04, 24.15], [3.19, 4.36, 25.42], [6.24, 3.86, 23.22], [6.39, 7.59, 39.12], [4.79, 5.99, 38.82], [6.39, 2.24, 38.61], [4.79, 1.56, 38.39], [6.39, 5.58, 38.13], [4.79, 3.82, 37.92], [4.79, 6.99, 36.82], [6.39, 1.7, 36.47], [6.39, 4.83, 35.64], [4.79, 3.07, 35.39], [6.39, 7.15, 35.13], [4.79, 6.31, 34.62], [6.39, 2.81, 34.43], [4.79, 1.02, 34.18], [4.79, 4.15, 33.29], [6.39, 6.58, 32.89], [6.39, 2.08, 32.0], [4.79, 0.31, 31.75], [6.39, 4.42, 31.53], [4.79, 3.57, 31.02], [6.39, 0.05, 30.8], [4.79, 5.91, 30.55], [4.79, 1.42, 29.66], [6.39, 3.81, 29.28], [6.39, 7.0, 28.35], [4.8, 5.21, 28.16], [6.39, 1.68, 27.91], [4.79, 0.87, 27.39], [6.39, 4.96, 27.2], [4.82, 3.19, 26.97], [4.77, 6.25, 26.1], [6.39, 0.95, 25.67], [3.19, 7.59, 39.12], [1.6, 5.99, 38.82], [3.19, 2.24, 38.61], [1.6, 1.56, 38.39], [3.19, 5.58, 38.13], [1.6, 3.82, 37.92], [1.59, 6.99, 36.82], [3.19, 1.7, 36.47], [3.19, 4.83, 35.64], [1.6, 3.07, 35.39], [3.19, 7.15, 35.13], [1.6, 6.31, 34.62], [3.19, 2.81, 34.43], [1.6, 1.02, 34.18], [1.6, 4.15, 33.29], [3.19, 6.58, 32.89], [3.19, 2.08, 32.0], [1.6, 0.31, 31.75], [3.19, 4.42, 31.53], [1.59, 3.56, 31.02], [3.19, 0.05, 30.8], [1.59, 5.91, 30.55], [1.59, 1.42, 29.66], [3.19, 3.8, 29.29], [3.19, 7.02, 28.36], [1.59, 5.21, 28.16], [3.19, 1.69, 27.91], [1.6, 0.87, 27.39], [3.19, 4.97, 27.33], [1.56, 3.2, 26.97], [1.62, 6.25, 26.1], [3.2, 0.98, 25.67]], "largest_force_eV_per_A": 0.023}, "notes_on_the_results": {"known_limit": "The crystals have begun to react or mix, which the values include, where atoms have lost at least half of their shortest bonds to their own crystal and are bonded to the other: 2 S of Rb₂S₃ (from S to Ti) and 1 S of Rb₂S₃ (from S to B). Against measurements of liquid metals on crystals with a gap, this method's works of separation did worse than predicting no change. They are those of ideal, clean faces, and can be many times the measured ones, above all on diamond, SiC and nitrides. Where a line on other endings gives only their values, their warnings weren't printed. Such an ending may have a field, charge in its bands, next to no gap or rearranged atoms, as about half of those in a test of junctions did.", "warnings": ["The Fermi level has reached r²SCAN's own valence band, whose carriers hold it back, so the barriers are less sure. The edges are read just behind the relaxed atoms.", "The interface has rearranged, moving an atom of S in Rb₂S₃ by 3.1 Å. The work includes that, and another search could end elsewhere."]}, "run_times": ["structure search with the learned potential PET-MAD and D3 (94 atoms): 324 s on 16 vCPUs (AMD EPYC).", "r²SCAN+rVV10 potentials and edges of a bulk crystal in our DFT code (10 atoms): 9 s on 16 vCPUs (AMD EPYC).", "HSE06 band edges of a bulk crystal in our DFT code (10 atoms): 13 s on 16 vCPUs (AMD EPYC).", "r²SCAN+rVV10 relaxation of a slab in our DFT code, 4 runs (30 to 94 atoms): 28 to 249 s each on 16 vCPUs (AMD EPYC).", "r²SCAN+rVV10 single point of a slab in our DFT code, 4 runs (30 to 94 atoms): 28 to 227 s each on 16 vCPUs (AMD EPYC, Intel Xeon).", "r²SCAN+rVV10 relaxation of a slab in our DFT code (64 atoms): 200 s on 16 vCPUs (AMD EPYC).", "r²SCAN+rVV10 single point of a slab in our DFT code (64 atoms): 142 s on 16 vCPUs (AMD EPYC)."]}